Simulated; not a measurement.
{"series": "Single impacts of Ar on fluorinated monoclinic HfO₂(-111), with 18.3 F per nm², after 4.6 exchanges per nm² of O for 2 F, along the normal, aimed at a point 0.1 Å from the highest Hf atom", "what_changes": "the impact's energy", "about": "These values are gathered from the members' own records, and the series may have further members that aren't given here. A pair of members is compared in the methods that have both. The methods disagree on it if two put it in opposite orders, each by more than any stated margin, and it's otherwise too close to tell if one is within that margin. Signs are counted likewise. A percentage is null where the mean size is within the margin. Agreement between methods doesn't show that they're right.", "quantities": [{"quantity": "the share of its energy that the projectile takes away, in %", "methods_and_checks": ["Each value is from one trajectory of a neutral atom into a slab at rest, by Born–Oppenheimer dynamics in VASP in the functional that is named. It hasn't been checked against measurements. The periodic cells are small, which can change what leaves and the damage. Such cells were tested against much larger ones with Ar, on a learned potential. Where either cell lost an atom off its top, both lost as many in about 70%. The counts of broken bonds differed by 28% of their mean. Bonds are judged by distance."], "members": [{"member": "25 eV", "note": "In r²SCAN: The Ar is reflected, and keeps 7.35 eV (29.4% of its energy). Nothing else leaves within 429 fs. Once relaxed, atoms of the slab that have moved by over 1 Å: 1 Hf and 2 F (the deepest began 2.5 Å beneath the host's top). The furthest move is 4.26 Å. Bonds between its remaining atoms that are broken: 2 Hf–F. New ones: 4 Hf–F (2.11 to 2.35 Å). Its own record lists a doubt.", "r²SCAN": 29.4}, {"member": "50 eV", "note": "In r²SCAN: The Ar is reflected, and keeps 17.53 eV (35.1% of its energy). Nothing else leaves within 324 fs. Once relaxed, atoms of the slab that have moved by over 1 Å: 2 Hf and 12 F (the deepest began 3.5 Å beneath the host's top), of which 1 took a like atom's place. The furthest move is 4.31 Å. Bonds between its remaining atoms that are broken: 6 Hf–F. New ones: 10 Hf–F and 1 Hf–O (2.08 to 2.63 Å). Its own record lists a doubt.", "r²SCAN": 35.1}]}, {"quantity": "the projectile's greatest depth beneath the host's highest atom, in Å", "methods_and_checks": ["Each value is from one trajectory of a neutral atom into a slab at rest, by Born–Oppenheimer dynamics in VASP in the functional that is named. It hasn't been checked against measurements."], "members": [{"member": "25 eV", "note": "Its own record lists a doubt.", "r²SCAN": -1.61}, {"member": "50 eV", "note": "Its own record lists a doubt.", "r²SCAN": -1.37}]}, {"quantity": "the greatest kinetic energy of any of the slab's atoms, in eV", "methods_and_checks": ["Each value is from one trajectory of a neutral atom into a slab at rest, by Born–Oppenheimer dynamics in VASP in the functional that is named. It hasn't been checked against measurements."], "members": [{"member": "25 eV", "note": "Its own record lists a doubt.", "r²SCAN": 6.07}, {"member": "50 eV", "note": "Its own record lists a doubt.", "r²SCAN": 17.19}]}, {"quantity": "the potential energy at the step with the greatest force on the projectile, in eV", "methods_and_checks": ["Single points in VASP on structures from one r²SCAN trajectory for each member, counted from the slab at rest and the projectile far away. All the methods share those structures, and what an impact leaves is partly chance, so their agreement doesn't make a jump between members a trend. No such energy has been checked against a measurement."], "members": [{"member": "25 eV", "note": "Its own record lists a doubt.", "r²SCAN": 15.35, "r²SCAN+rVV10": 15.22, "PBEsol": 14.69, "RPBE": 15.91}, {"member": "50 eV", "note": "Its own record lists a doubt.", "r²SCAN": 34.0, "r²SCAN+rVV10": 33.87, "PBEsol": 32.93, "RPBE": 34.59, "HSE06": 33.82}], "agreement": {"margin": 0.2, "all methods": {"on_each_member's_sign": {"agree": 2, "disagree": 0}, "on_each_pair's_order": {"agree": 1, "disagree": 0}}, "r²SCAN+rVV10 against r²SCAN": {"on_each_member's_sign": {"agree": 2, "disagree": 0}, "on_each_pair's_order": {"agree": 1, "disagree": 0}, "mean_difference": -0.13, "mean_absolute_difference_as_percent_of_the_mean_size": 0.5, "mean_absolute_difference_in_changes_between_members_as_percent_of_their_mean_size": 0.0}, "PBEsol against r²SCAN": {"on_each_member's_sign": {"agree": 2, "disagree": 0}, "on_each_pair's_order": {"agree": 1, "disagree": 0}, "mean_difference": -0.865, "mean_absolute_difference_as_percent_of_the_mean_size": 3.5, "mean_absolute_difference_in_changes_between_members_as_percent_of_their_mean_size": 2.2}, "RPBE against r²SCAN": {"on_each_member's_sign": {"agree": 2, "disagree": 0}, "on_each_pair's_order": {"agree": 1, "disagree": 0}, "mean_difference": 0.575, "mean_absolute_difference_as_percent_of_the_mean_size": 2.3, "mean_absolute_difference_in_changes_between_members_as_percent_of_their_mean_size": 0.2}}}, {"quantity": "the lasting energy of the relaxed slab and of all that left it, in eV", "methods_and_checks": ["Single points in VASP on structures from one r²SCAN trajectory for each member, counted from the slab at rest and the projectile far away. All the methods share those structures, and what an impact leaves is partly chance, so their agreement doesn't make a jump between members a trend. No such energy has been checked against a measurement. The periodic cells are small, which can change what leaves and the damage. Such cells were tested against much larger ones with Ar, on a learned potential. Where either cell lost an atom off its top, both lost as many in about 70%. The counts of broken bonds differed by 28% of their mean. Bonds are judged by distance."], "members": [{"member": "25 eV", "note": "Its own record lists a doubt.", "r²SCAN": 1.65, "r²SCAN+rVV10": 1.44, "PBEsol": 1.61, "RPBE": 2.52}, {"member": "50 eV", "note": "Its own record lists a doubt.", "r²SCAN": 3.4, "r²SCAN+rVV10": 3.19, "PBEsol": 3.21, "RPBE": 4.31}], "agreement": {"margin": 0.3, "all methods": {"on_each_member's_sign": {"agree": 2, "disagree": 0}, "on_each_pair's_order": {"agree": 1, "disagree": 0}}, "r²SCAN+rVV10 against r²SCAN": {"on_each_member's_sign": {"agree": 2, "disagree": 0}, "on_each_pair's_order": {"agree": 1, "disagree": 0}, "mean_difference": -0.21, "mean_absolute_difference_as_percent_of_the_mean_size": 8.3, "mean_absolute_difference_in_changes_between_members_as_percent_of_their_mean_size": 0.0}, "PBEsol against r²SCAN": {"on_each_member's_sign": {"agree": 2, "disagree": 0}, "on_each_pair's_order": {"agree": 1, "disagree": 0}, "mean_difference": -0.115, "mean_absolute_difference_as_percent_of_the_mean_size": 4.6, "mean_absolute_difference_in_changes_between_members_as_percent_of_their_mean_size": 8.6}, "RPBE against r²SCAN": {"on_each_member's_sign": {"agree": 2, "disagree": 0}, "on_each_pair's_order": {"agree": 1, "disagree": 0}, "mean_difference": 0.89, "mean_absolute_difference_as_percent_of_the_mean_size": 35.2, "mean_absolute_difference_in_changes_between_members_as_percent_of_their_mean_size": 2.3}}}]}